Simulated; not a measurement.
{"formula": "RaCuScSe3", "space_group": "Cmcm", "property": "orbital make-up of the electronic states", "method": {"name": "r²SCAN+rVV10, with Löwdin's projections of the states", "program": "our DFT code", "known_error": "In our tests on 61 crystals, our DFT code and VASP agreed within 0.05 eV on a centre and 1 point on a share nine times in ten, but another choice of orbitals often changes a share by 10 to 60% of itself, and typically moves a centre by 0.1 eV, or by 0.3 for an early metal's d and 0.7 for a metal's p."}, "notes": ["Our DFT code projects the states on free atoms' orbitals, made orthogonal by Löwdin's method, and our own script averages over energy, so counts and shares are approximate.", "A shell's centre is the mean energy of the middle 80% of its filled states, over all its element's atoms, and its marks are the means around their 10% and 90% points. Its count includes its share of the bonds, so a formally empty shell has one too.", "Energies are from the valence-band top, and states are counted down to −12 eV, or −17 for Sc 3d and Se 4p. A shell may have gaps between its marks, so its centre is a mean and needn't be a level. Weight in a distant band can pull a mark far out, and the centre too.", "The shares of the highest filled and the lowest empty state are means over any states that are degenerate with them. Those within 0.3 eV can differ, since a flatter band nearby can outweigh that state.", "The rest of the states lies in shells that aren't named, such as most elements' outer s, or in no orbital, as between the atoms. Most metals' empty p shells aren't projected on, so their neighbours' counts and shares take in part of that weight.", "The empty d shell of Ra is projected on for the shares, and not for the counts.", "The d shells of Ra and Sc are wide enough to take in part of the neighbours' states, so their weight in the filled states can be too high.", "These states are calculated without spin–orbit coupling, which would split Se 4p.", "The remaining notes are on the crystal's structure and ground state.", "Nearly all the compounds of Ra from which the hull is built are copies of like elements' compounds, so a missing competing phase is likelier than usual.", "r²SCAN+rVV10 puts Cu's and Ag's filled d levels too high, so such a compound's gap is typically 0.6 to 1.1 eV too narrow, and can close."], "values": {"filled_shells": {"Cu 3d": {"electrons_per_atom": 9.8, "centre_eV": -2.11, "lower_mark_eV": -3.6, "upper_mark_eV": -0.8}, "Sc 3d": {"electrons_per_atom": 1.7, "centre_eV": null, "lower_mark_eV": null, "upper_mark_eV": -1.1}, "Se 4p": {"electrons_per_atom": 5.0, "centre_eV": -3.01, "lower_mark_eV": -4.7, "upper_mark_eV": -1.0}}, "shares_within_0.3_eV_of_the_valence_band_top_percent": {"Se 4p": 60, "Cu 3d": 34, "Sc 3d": 2, "Ra 6d": 2, "the rest": 2}, "shares_within_0.3_eV_of_the_conduction_band_bottom_percent": {"Sc 3d": 60, "Ra 6d": 25, "Se 4p": 5, "Cu 3d": 3, "the rest": 6}, "shares_of_the_highest_filled_state_percent": {"Se 4p": 66, "Cu 3d": 32, "Ra 6d": 1, "the rest": 1}, "shares_of_the_lowest_empty_state_percent": {"Sc 3d": 55, "Ra 6d": 30, "Cu 3d": 5, "Se 4p": 3, "the rest": 7}}, "structure": {"cell": {"a": 4.071, "b": 14.146, "c": 10.25}, "sites": [["Ra", "4c", 0, 0.2539, 0.25], ["Cu", "4c", 0, 0.5349, 0.25], ["Sc", "4a", 0, 0, 0], ["Se", "4c", 0, 0.9389, 0.25], ["Se", "8f", 0, 0.373, 0.5508]], "relaxed_in": "r²SCAN+rVV10", "starting_structure": "a guess, made by putting other elements into another crystal's structure, with its cell estimated from like compounds, by learned potentials and a fit to DFT's volumes"}, "ground_state": {"method": "r²SCAN+rVV10", "program": "our DFT code", "energy_above_hull_meV_per_atom": 0, "magnetic_order": "none"}, "notes_on_the_results": {"notes": ["Part of Sc 3d lies far down, among the s bands, which pull its lower mark down to −8.8 eV, and can pull its centre too, which comes out at −2.94 eV, so neither is given as a value."]}, "run_times": {"this_property": ["Our DFT code, r²SCAN+rVV10 single point with density of states, 2 runs (12 atoms, 192 k-points, 1,176-point k-mesh for the density of states): 87 s to 1.9 min each on 16 vCPUs (Intel Xeon).", "Of these, the runs added for the analysis of the shells (methods run: r²SCAN+rVV10) used 30 vCPU-minutes.", "Of these, the runs added for the analysis of the band edges (methods run: r²SCAN+rVV10) used 23 vCPU-minutes.", "A calculation may also rest on runs that weren't added for it."]}}